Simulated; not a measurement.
{"property": "segregation of a dopant, solute or vacancy to a planar fault", "host": "HfN", "host_structure": "rock-salt", "fault": "coherent twin boundary through the cations on (1 1 1)", "guest": "Nb on a site of Hf", "series": ["Guests on sites of Hf at the coherent twin boundary through the cations on (1 1 1) in rock-salt HfN"], "definition": "A segregation energy is that of the cell with the guest at a site, less that with it at the reference, 7.9 Å from the fault's middle. A negative one means that the fault binds the guest. The crystal is mirrored across the boundary.", "method": "r²SCAN, with plane waves and PAW, in a fixed periodic cell of 252 sites, in which the faults lie 18 Å apart and the guest 9.6 Å from its images. The learned potential PET-MAD, which knows no charge, relaxed 12 starts, with the guest or its neighbours pushed off each site. r²SCAN relaxed every atom, from each ideal site, keeping each start's symmetry. The plane waves faded out smoothly about a cutoff of 510 eV, with Gaussian smearing of 0.2 eV, and energies are taken to zero width. It was relaxed on 3×3×1 k-points, and its energy is on 8×8×2. The DFT code's search for lower electronic states ran on each final structure, on the coarser mesh, and included magnetic ones. PBEsol and RPBE repeated the main sites as single points on r²SCAN's structures, at 480 and 480 eV. The structures were scaled by 0.995 for PBEsol and 1.011 for RPBE, which brings the pure host to that functional's own volume. There is no spin–orbit coupling, and no vibration or temperature. Neighbours are listed out to 2.76 Å, or to 1.22 times the nearest one's distance if that is more. The guest was also pushed 0.3 Å and relaxed again, at the twin's own site along the normal and both ways in the plane, and at the farthest site along the normal.", "known_errors": "These segregation energies haven't been checked against measurements. Wider or longer cells, or denser k-meshes, moved the energies of ten substitutional solutes in nonmagnetic elemental metals by 0.005 eV (5%) on average, and at most by 0.02. Larger cells weren't tried in compounds. A search with three times the starts and no symmetry changed one of 13 cases drawn at random, none of them an interstitial, by over 0.01 eV. That was Ni in TiN, by 0.06, which can leave its site in several directions. A metal's expansion is an estimate, corrected by the finer mesh's stress and a guessed stiffness, and can differ by 0.05 Å from its relaxed structure's.", "doubts": ["Some of these results are doubtful; see the notes after them."], "segregation_energy_on_the_site_nearest_the_fault's_middle_eV": {"r2SCAN": 0.12, "PBEsol": -0.022, "RPBE": 0.078}, "agreement": "The methods disagree on the sign. They span 0.142, or 194% of their mean size.", "sites": [{"height_ang": 0.0, "segregation_energy_eV": {"r2SCAN": 0.12, "PBEsol": -0.022, "RPBE": 0.078}, "r2SCAN": {"without_the_guest": {"neighbours_ang": "6 N at 2.313", "bader_charge_e": 1.76}, "neighbours_ang": "6 N at 2.311", "move_off_the_site_ang": 0.0, "bader_charge_e": 1.27, "segregation_on_the_coarser_mesh_eV": 0.073}}, {"height_ang": -2.65, "segregation_energy_eV": {"r2SCAN": 0.145, "PBEsol": 0.157, "RPBE": 0.145}, "r2SCAN": {"without_the_guest": {"neighbours_ang": "3 N at 2.235, 3 N at 2.255", "bader_charge_e": 2.11}, "neighbours_ang": "3 N at 2.265, 3 N at 2.334", "move_off_the_site_ang": 0.16, "bader_charge_e": 1.42, "segregation_on_the_coarser_mesh_eV": 0.083}}, {"height_ang": -5.28, "segregation_energy_eV": {"r2SCAN": -0.071}, "r2SCAN": {"without_the_guest": {"neighbours_ang": "3 N at 2.259, 3 N at 2.279", "bader_charge_e": 2.0}, "neighbours_ang": "3 N at 2.316, 3 N at 2.334", "move_off_the_site_ang": 0.06, "bader_charge_e": 1.34, "segregation_on_the_coarser_mesh_eV": -0.116}}, {"height_ang": -7.87, "role": "the reference", "stands_at_eV": 0.0, "r2SCAN": {"without_the_guest": {"neighbours_ang": "3 N at 2.257, 3 N at 2.265", "bader_charge_e": 2.03}, "neighbours_ang": "3 N at 2.314, 3 N at 2.321", "move_off_the_site_ang": 0.02, "bader_charge_e": 1.38}}], "change_in_the_fault's_energy_for_each_percent_of_those_sites_mJ_per_m2": {"about": "It's an estimate for dilute guests spread at random, with no segregation. One part sums the energies on the 3 atomic planes of Hf nearest the fault, and is uncertain by about 3.8, from the reference alone. The other is from the fault's own stress, as each per cent changes the lattice by −0.017%, taken as alike along all axes.", "r2SCAN": 6.4, "its_parts": {"from_the_sites": 7.4, "from_the_lattice": -1.1}}, "relaxation_volume_at_the_reference_from_the_cell's_pressure_r2SCAN_ang3": -1.2, "clean_fault_r2SCAN": {"energy_mJ_per_m2": -98.4, "expansion_along_the_normal_ang": 0.09, "volume_for_each_site_ang3": 11.64}, "perfect_crystal_r2SCAN": {"space_group": "Fm-3m (225)", "unstrained_cell_to_which_the_indices_refer": {"a_ang": 4.526, "b_ang": 4.526, "c_ang": 4.526, "alpha": 90.0, "beta": 90.0, "gamma": 90.0}, "bulk_modulus_at_fixed_shape_and_sites_GPa": 282}, "structures_r2SCAN": {"about": "The atoms are those nearest the guest, in Å from it, with z along the fault's normal.", "cell_ang": [[9.6, 0.0, 0.0], [-4.8, 8.314, 0.0], [0.0, 0.0, 36.737]], "at_a_height_of_0.0_ang": ["Nb 0.000 0.000 0.000", "N -1.601 -0.924 -1.387", "N -1.601 -0.924 1.387", "N 0.000 1.848 -1.387", "N 0.000 1.848 1.387", "N 1.601 -0.924 -1.387", "N 1.601 -0.924 1.387", "Hf 1.588 2.759 0.000", "Hf -1.595 -2.755 0.000", "Hf 3.184 -0.004 0.000", "Hf 1.595 -2.755 0.000", "Hf -3.184 -0.004 0.000", "Hf -1.588 2.759 0.000", "Hf 1.599 0.923 -2.651", "Hf 1.599 0.923 2.652", "Hf 0.000 -1.846 -2.651", "Hf 0.000 -1.846 2.652", "Hf -1.599 0.923 -2.651", "Hf -1.599 0.923 2.652", "N 0.000 0.000 -3.935", "N 0.000 0.000 3.935", "N 3.191 1.842 -1.384", "N 3.191 1.842 1.384", "N 0.000 -3.684 -1.384", "N 0.000 -3.684 1.384", "N -3.191 1.842 -1.384", "N -3.191 1.842 1.384"], "at_the_reference": ["Nb 0.000 0.000 0.000", "N -1.643 -0.948 -1.325", "N 0.000 1.897 -1.325", "N 1.643 -0.948 -1.325", "N 1.634 0.943 1.351", "N 0.000 -1.887 1.351", "N -1.634 0.943 1.351", "Hf 1.584 0.914 -2.573", "Hf 0.000 -1.829 -2.573", "Hf -1.584 0.914 -2.573", "Hf 1.581 2.737 0.017", "Hf -1.579 -2.737 0.017", "Hf 3.160 0.001 0.017", "Hf 1.579 -2.737 0.017", "Hf -3.160 0.001 0.017", "Hf -1.581 2.737 0.017", "Hf -1.589 -0.917 2.586", "Hf 0.000 1.835 2.586", "Hf 1.589 -0.917 2.586", "N 0.000 0.000 -3.892", "N 3.205 1.850 -1.290", "N 0.000 -3.701 -1.290", "N -3.205 1.850 -1.290", "N 3.204 -1.850 1.311", "N 0.000 3.700 1.311", "N -3.204 -1.850 1.311", "N 0.000 0.000 3.943"]}, "notes_on_the_results": {"doubts": ["The two farthest sites differ by 0.071 eV, or 49% of the largest energy near the fault, so the reference is that uncertain."]}, "run_times": ["r²SCAN relaxation of the perfect crystal, in the DFT code (2 atoms): 21 s on 8 vCPUs (AMD EPYC).", "a search of a boundary's structures on the learned potential PET-MAD (28 atoms): 53 s on 16 vCPUs (AMD EPYC).", "r²SCAN relaxation of a fault, with single points of it and of the perfect crystal, in the DFT code (28 atoms): 845 s on 16 vCPUs (AMD EPYC).", "a search of a guest's sites and forms on the learned potential PET-MAD (252 atoms): 93 s on 16 vCPUs (AMD EPYC).", "r²SCAN runs of the wide cell without a guest, in the DFT code, 2 runs (252 atoms): 277 to 1,404 s each on 16 vCPUs (AMD EPYC, Intel Xeon).", "r²SCAN relaxation and single point of a guest at one site, in the DFT code, 8 runs (252 atoms): 88 to 160 s each on one H100.", "PBEsol search for the perfect crystal's volume, in the DFT code (2 atoms): 9 s on 8 vCPUs (AMD EPYC).", "PBEsol single points on r²SCAN's structures, in the DFT code, 3 runs (252 atoms): 75 to 84 s each on one H100.", "RPBE search for the perfect crystal's volume, in the DFT code (2 atoms): 13 s on 8 vCPUs (AMD EPYC).", "RPBE single points on r²SCAN's structures, in the DFT code, 3 runs (252 atoms): 72 to 86 s each on one H100."]}